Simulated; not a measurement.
{"formula": "FrTl(SeO4)2", "space_group": "R-3", "property": "band gap", "method": {"name": "HSE06, without phonons or spin–orbit coupling, but for the values that name the coupling", "program": "dft", "known_error": "In our tests on 150 semiconductors to which it gave 1 to 4 eV, HSE06 missed the measured gap by 0.3 eV on average, and was up to about 1 eV too narrow in ionic ones."}, "notes": ["HSE06's band edges were sought on its k-mesh, at points where the ground state's bands lie at or near their edges, and where its own levels pointed to a narrower gap. So a place that symmetry doesn't fix is usually taken from those bands, and is only rough.", "The change that spin–orbit coupling makes to the gap is from HSE06 made self-consistent with it.", "In our tests on 16 gaps under 4 eV, HSE06 with the coupling was 0.2 eV narrower than measured on average, and it can be 1 eV narrower in an ionic crystal.", "Coordinates of k are in the reciprocal axes of the conventional cell.", "The remaining notes are on the crystal's structure and ground state.", "Nearly all the compounds of Fr from which the hull is built are copies of like elements' compounds, so a missing competing phase is likelier than usual."], "values": {"band_gap_eV": 3.84, "gap_type": "indirect", "valence_top_at": "zone-boundary point k = (0, 0, 1.5)", "conduction_bottom_at": "Γ", "least_direct_gap_eV": 3.97, "least_direct_gap_at": "near k = (0, 0, 0.31)", "band_gap_with_spin_orbit_eV": 3.77, "least_direct_gap_with_spin_orbit_eV": 3.9}, "structure": {"cell": {"a": 5.197, "c": 28.053}, "sites": [["Fr", "3a", 0, 0, 0], ["Tl", "3b", 0, 0, 0.5], ["Se", "6c", 0, 0, 0.2338], ["O", "6c", 0, 0, 0.2916], ["O", "18f", -0.0033, 0.3003, 0.7856]], "relaxed_in": "r²SCAN", "starting_structure": "a guess, made by putting other elements into another crystal's structure, with its cell estimated from like compounds, by learned potentials and a fit to DFT's volumes"}, "ground_state": {"method": "r²SCAN", "program": "dft", "energy_above_hull_meV_per_atom": 0, "band_gap_eV": 2.71, "band_gap_with_spin_orbit_eV": 2.67, "magnetic_order": "none"}, "run_times": {"this_property": ["HSE06 single point with band energies, 2 runs (12 atoms): 14 s (25 k-points, bands at 2 k-points) and 25 s (49 k-points, bands at 4 k-points) on 16 vCPUs (AMD EPYC).", "HSE06+SOC single point with band energies (12 atoms, 25 k-points, bands at 2 k-points): 2.3 min on 32 vCPUs (Intel Xeon).", "Together these used 85 vCPU-minutes."]}}